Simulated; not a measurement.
{"formula": "Ni3Al9Si", "space_group": "P6_3/mmc", "property": "plasma frequency and Fermi velocity", "method": {"name": "r²SCAN", "program": "The DFT code and BoltzTraP2 26.3.1", "known_error": "In our tests on 28 metals, its plasma frequencies missed the measured ones by 13% in the median and were mostly too high, most of all in the magnets Fe and FeSn, at 1.7 and 2.6 times the measured."}, "notes": ["BoltzTraP2 interpolated the bands from 832 irreducible k-points. The sums over the Fermi surface are at 300 K, without spin–orbit coupling. The plasma frequency is Drude's, unscreened. All electrons are taken to have one mean free path λ, which isn't calculated. Correlations that make electrons heavier are left out."], "values": {"plasma_frequency_eV": 4.68, "rms_fermi_velocity_1e5_m_per_s": 5.75, "resistivity_times_mean_free_path_1e-16_ohm_m2": 13.7, "lowest_plasma_frequency_eV": 4.27, "highest_plasma_frequency_eV": 4.87, "resistivity_times_mean_free_path_along_best_axis_1e-16_ohm_m2": 12.8, "resistivity_times_mean_free_path_along_worst_axis_1e-16_ohm_m2": 16.2}, "structure": {"cell": {"a": 7.497, "c": 7.386}, "sites": [["Ni", "6h", 0.1207, 0.2414, 0.25], ["Al", "6h", 0.4587, 0.9174, 0.25], ["Al", "12k", 0.2038, 0.4076, 0.5633], ["Si", "2a", 0, 0, 0]], "relaxed_in": "r²SCAN", "starting_structure": "a guess, made by putting other elements into another crystal's structure, and relaxing or resizing it with learned potentials"}, "ground_state": {"method": "r²SCAN", "program": "dft", "energy_above_hull_meV_per_atom": 75, "magnetic_order": "none"}, "notes_on_the_results": {"notes": ["The plasma frequency is 4.87 eV in the ab plane and 4.27 along c, with a root mean square of 4.68. On their own k-mesh, these sums have 0.35 states per eV and atom at the Fermi level.", "The resistivity times λ is 12.8 × 10⁻¹⁶ Ω m² in the ab plane and 16.2 along c, with a harmonic mean of 13.7."]}, "run_times": {"this_property": ["r²SCAN single point with band energies, 9 runs (26 atoms, 162 k-points): from 9 s (bands at 60 k-points) to 37 s (bands at 832 k-points) on 16 vCPUs, summing to 2.9 min.", "BoltzTraP2, band interpolation and Boltzmann transport, 5 runs (26 atoms, 11 bands): from 5 s (32 irreducible k-points) to 10 s (832 irreducible k-points) on 4 vCPUs (Intel Xeon), summing to 34 s.", "Together these used 49 vCPU-minutes."]}}